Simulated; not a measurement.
{"material": "P-3m1 TiS₂(0001) on Fm-3m CsH(111)", "family": "junctions of semiconductors and insulators", "design": {"substrate": "CsH", "film": "TiS2", "fit": 1}, "method": "One abrupt interface between two stoichiometric slabs in vacuum, at 0 K, with the film strained to the substrate. Indices are on the axes of each space group's standard setting. Each crystal was relaxed beforehand in r²SCAN+rVV10 in VASP. The learned potential PET-MAD ranked its faces and endings, and with D3 chose the arrangement, and but for magnetic metals and some other magnets set the film's thinning and inner displacements and each slab's far face, which DFT holds as they are. r²SCAN+rVV10 in our DFT code (PAW, 480 eV, dipole correction) relaxed up to 6 Å on each side of the interface, and the same atoms of each slab alone, for up to three pairs of endings. The values are those of the pair with the highest work of separation less the cost of its two cuts, which is the potential's less what the bare slabs gain in DFT. Band edges are those of the unstrained bulk crystals in HSE06, plus any spin–orbit shift from r²SCAN in VASP, lined up by the atoms' potentials in each slab's middle, and followed to the interface along any field there.", "check_against_measurements": {"summary": "The valence offsets were compared with published measurements on 103 pairs, whatever face was measured, and the conduction offsets on 40, many of them derived from measured gaps. They were 0.91 and 0.93 eV off (root mean square). Half of the valence offsets were within 0.38 eV, but 19 missed by over 1 eV, and the worst by 3.9 eV. Sorted afterwards, those with a face that is said to be made neutral by a partly filled plane, or with a warning of a field, did no better than predicting no change, and those with a gap of over 6 eV were about 1.2 eV off. The work and the dipole are unchecked. About a fifth of the library was added after this comparison: most of its magnets, ordered alloys and semimetals, every crystal of over 24 atoms, and those with Pr, Nd or a noble gas.", "properties": {"valence offset": {"bar": "missed, with a mean error in a change of 0.92 eV, against a bar of 0.35 and 1.76 for predicting no change", "least_change_taken_as_resolved": "0.95 eV"}, "conduction offset": {"bar": "missed, with a mean error in a change of 0.70 eV, against a bar of 0.35 and 1.42 for predicting no change", "least_change_taken_as_resolved": "0.95 eV"}}}, "known_limit": "Our DFT code often warns that a k-mesh, which is shifted off Γ, lacks the crystal's symmetry. For 107 bulk crystals with that warning, the HSE06 gaps were within 0.1 eV of VASP's. Its effect on the slabs is untested.", "warnings": ["Nothing tests how far the two crystals would react in time, or whether this interface could be grown. Other faces, endings or oxygen contents can give very different values."], "caution": "Some of these results are doubtful; see the notes after them.", "substrate": {"formula": "CsH", "space_group": "Fm-3m", "lattice_lengths_A": [6.315, 6.315, 6.315], "face": "(111)", "cells_in_the_ending": 2, "outer_planes_before_relaxing": "Cs, H₂ at 1.8 Å", "on_the_relaxed_bare_face": "each element's outermost atom lies at a depth of 0.0 Å for Cs and 1.3 Å for H", "hse06_gap_eV": 3.22, "r2scan_rvv10_gap_without_spin_orbit_coupling_eV": 2.56, "spin_orbit_coupling_included": true, "bare_ionisation_energy_eV": 2.34, "bare_electron_affinity_eV": -0.88}, "film": {"formula": "TiS2", "space_group": "P-3m1", "lattice_lengths_A": [3.412, 3.412, 5.724], "face": "(0001)", "cells_in_the_ending": 1, "outer_planes_before_relaxing": "S, Ti at 1.4 Å, S at 2.8 Å", "on_the_relaxed_bare_face": "each element's outermost atom lies at a depth of 0.0 Å for S and 1.4 Å for Ti", "note": "The lattice lengths are the unstrained crystal's, and the bare levels the strained film's.", "hse06_gap_eV": 0.61, "r2scan_rvv10_gap_without_spin_orbit_coupling_eV": 0.12, "spin_orbit_coupling_included": false, "bare_ionisation_energy_eV": 6.22, "bare_electron_affinity_eV": 5.61}, "fit": "7 cells of TiS₂(0001) on 4 of CsH(111), with [41-50] along [10-1], in 69.1 Å² and 124 atoms; the film is strained by −1.1% and −1.1% in the plane and +1.4% along its normal", "values": {"valence_offset_eV": -0.02, "conduction_offset_eV": -2.63, "work_of_separation_J_per_m2": 0.44, "shortest_distance_across_A": 3.46, "interface_dipole_eV": 3.86, "alignment": "between types I and II, as the two valence edges are nearly level"}, "standard_errors": {"valence_offset_eV": 0.2, "conduction_offset_eV": 0.2, "interface_dipole_eV": 0.2}, "definitions": {"valence_offset_eV": "The film's valence edge less the substrate's.", "conduction_offset_eV": "The film's conduction edge less the substrate's.", "work_of_separation_J_per_m2": "The energy to part the interface into two relaxed slabs, with the film still strained.", "shortest_distance_across_A": "The shortest distance between an atom of the substrate and one of the film.", "interface_dipole_eV": "How far joining raises the film's levels against the substrate's, from where a common vacuum level puts them.", "standard_errors": "Rough allowances for tied endings, a field in a slab, charge in r²SCAN's bands or a semimetal's gap on the k-mesh. They aren't statistical, and leave out the method's own error."}, "search": ["the learned potential PET-MAD, with D3's dispersion, relaxed 32 placings, and has a work of separation of 0.58 J/m² for this one", "CsH(111) is made neutral by a partly filled outer plane, and ends, before relaxing and in 2 cells of its face, in Cs, H₂ at 1.8 Å", "TiS₂ ends, before relaxing and in one cell of its face, in S, Ti at 1.4 Å, S at 2.8 Å"], "other_endings": [], "bonding": "shortest distance across 3.46 Å (S–Cs, the film's atom first); contacts within 1.17 times their covalent radii and 0.7 Å of both atoms' shortest: S–Cs 8.7 per nm² at 3.46–3.83 Å", "structure": {"cell_A": [[-8.93, 0.0, 0.0], [4.465, -7.734, 0.0], [0.0, 0.0, 56.0]], "symbols": "Cs H H Cs Cs H H Cs Cs H H Cs Cs H H Cs Cs H H Cs Cs H H Cs Cs H H Cs Cs H H Cs Cs H H Cs Cs H H Cs S Ti S S Ti S S Ti S S Ti S S Ti S S Ti S S Ti S S Ti S S Ti S S Ti S S Ti S S Ti S S Ti S S Ti S S Ti S S Ti S S Ti S S Ti S S Ti S S Ti S S Ti S S Ti S S Ti S S Ti S S Ti S S Ti S S Ti S S Ti S", "substrate_atoms": 40, "positions_from_the_learned_potential_A": [[-4.77, -2.79, 7.54], [-4.31, -7.63, 9.36], [-2.53, -4.08, 8.88], [-2.17, -1.27, 10.66], [-4.5, -5.18, 11.14], [-4.41, -2.54, 12.78], [-0.08, -2.64, 12.7], [0.0, 0.0, 14.55], [-2.23, -3.87, 14.55], [-2.23, -1.29, 16.37], [-4.47, -5.16, 16.37], [-4.47, -2.58, 18.2], [-0.0, -2.58, 18.2], [-4.41, -7.7, 19.86], [-2.31, -3.9, 19.76], [-2.27, -1.27, 21.62], [-4.55, -5.19, 22.23], [-4.17, -2.47, 23.58], [-0.14, -2.62, 23.02], [-1.75, -3.65, 25.23], [-2.53, -6.66, 7.54], [-6.55, -3.77, 9.36], [-4.76, -0.21, 8.88], [0.06, -5.13, 10.66], [-6.74, -1.31, 11.14], [-2.17, -6.41, 12.78], [2.15, -6.5, 12.7], [2.23, -3.87, 14.55], [-4.47, 0.0, 14.55], [-0.0, -5.16, 16.37], [-6.7, -1.29, 16.37], [-2.23, -6.44, 18.2], [2.23, -6.44, 18.2], [-6.62, -3.83, 19.85], [-4.54, -0.04, 19.74], [-0.01, -5.12, 21.57], [-6.69, -1.3, 22.12], [-1.99, -6.25, 23.49], [1.96, -6.55, 23.15], [0.13, -7.62, 25.22], [-4.69, -4.71, 48.46], [2.97, -6.19, 47.03], [2.33, -4.34, 45.61], [-4.69, -4.72, 42.69], [2.96, -6.19, 41.26], [2.33, -4.35, 39.84], [-4.69, -4.72, 36.88], [2.96, -6.19, 35.46], [2.33, -4.35, 34.04], [-4.68, -4.71, 31.11], [2.98, -6.18, 29.7], [2.34, -4.34, 28.25], [-1.5, -3.61, 48.46], [-2.77, -5.08, 47.03], [-3.42, -3.24, 45.61], [-1.5, -3.61, 42.69], [-2.78, -5.08, 41.26], [-3.41, -3.24, 39.84], [-1.5, -3.61, 36.88], [-2.78, -5.08, 35.46], [-3.41, -3.24, 34.04], [-1.49, -3.62, 31.11], [-2.78, -5.08, 29.68], [-3.42, -3.23, 28.26], [-4.05, -1.4, 48.46], [-5.33, -2.88, 47.03], [-5.97, -1.03, 45.61], [-4.05, -1.4, 42.69], [-5.33, -2.87, 41.26], [-5.97, -1.03, 39.84], [-4.05, -1.4, 36.88], [-5.33, -2.87, 35.46], [-5.97, -1.03, 34.04], [-4.05, -1.4, 31.11], [-5.34, -2.87, 29.7], [-5.96, -1.03, 28.25], [-7.24, -2.5, 48.46], [0.42, -3.98, 47.03], [-0.23, -2.13, 45.61], [-7.24, -2.51, 42.69], [0.41, -3.98, 41.26], [-0.22, -2.14, 39.84], [-7.24, -2.51, 36.88], [0.41, -3.98, 35.46], [-0.22, -2.14, 34.04], [-7.24, -2.5, 31.11], [0.43, -3.97, 29.69], [-0.22, -2.13, 28.25], [-0.86, -0.29, 48.46], [-2.14, -1.77, 47.03], [1.69, -7.66, 45.61], [-0.86, -0.3, 42.69], [-2.14, -1.77, 41.26], [1.69, -7.66, 39.84], [-0.86, -0.3, 36.88], [-2.14, -1.77, 35.46], [1.69, -7.66, 34.04], [-0.85, -0.29, 31.11], [-2.12, -1.78, 29.72], [1.71, -7.66, 28.28], [1.05, -5.82, 48.46], [-0.22, -7.29, 47.03], [-0.86, -5.45, 45.61], [1.05, -5.82, 42.69], [-0.23, -7.29, 41.26], [-0.86, -5.45, 39.84], [1.05, -5.82, 36.88], [-0.23, -7.29, 35.46], [-0.86, -5.45, 34.04], [1.06, -5.82, 31.11], [-0.21, -7.3, 29.71], [-0.85, -5.46, 28.25], [-2.14, -6.92, 48.46], [-7.88, -0.67, 47.03], [-4.05, -6.55, 45.61], [-2.14, -6.93, 42.69], [-7.88, -0.66, 41.26], [-4.05, -6.56, 39.84], [-2.14, -6.93, 36.88], [-7.88, -0.66, 35.46], [-4.05, -6.56, 34.04], [-2.13, -6.92, 31.11], [-7.87, -0.64, 29.68], [-4.05, -6.55, 28.24]], "relaxed_positions_A": [[-4.77, -2.79, 7.54], [-4.31, -7.63, 9.36], [-2.53, -4.08, 8.88], [-2.17, -1.27, 10.66], [-4.5, -5.18, 11.14], [-4.41, -2.54, 12.78], [-0.08, -2.64, 12.7], [0.0, 0.0, 14.55], [-2.23, -3.87, 14.55], [-2.23, -1.29, 16.37], [-4.47, -5.16, 16.37], [-4.47, -2.58, 18.2], [0.0, -2.58, 18.2], [-4.41, -7.7, 19.95], [-2.3, -3.89, 19.87], [-2.24, -1.29, 21.58], [-4.53, -5.18, 22.18], [-4.15, -2.46, 23.57], [-0.09, -2.64, 23.08], [-1.78, -3.66, 25.24], [-2.53, -6.66, 7.54], [-6.55, -3.77, 9.36], [-4.76, -0.21, 8.88], [0.06, -5.13, 10.66], [-6.74, -1.31, 11.14], [-2.17, -6.41, 12.78], [2.15, -6.5, 12.7], [2.23, -3.87, 14.55], [-4.47, 0.0, 14.55], [0.0, -5.16, 16.37], [-6.7, -1.29, 16.37], [-2.23, -6.44, 18.2], [2.23, -6.44, 18.2], [-6.63, -3.83, 19.94], [-4.51, -0.03, 19.86], [-0.0, -5.14, 21.55], [-6.66, -1.27, 22.02], [-1.98, -6.24, 23.52], [1.97, -6.58, 23.21], [0.05, -7.66, 25.24], [-4.67, -4.72, 48.45], [2.99, -6.2, 47.03], [2.35, -4.35, 45.61], [-4.67, -4.72, 42.68], [2.99, -6.19, 41.26], [2.35, -4.35, 39.83], [-4.67, -4.72, 36.88], [2.99, -6.19, 35.46], [2.35, -4.35, 34.03], [-4.67, -4.72, 31.11], [2.98, -6.18, 29.7], [2.33, -4.35, 28.25], [-1.48, -3.61, 48.45], [-2.75, -5.09, 47.03], [-3.39, -3.25, 45.61], [-1.48, -3.62, 42.68], [-2.75, -5.09, 41.26], [-3.39, -3.25, 39.83], [-1.48, -3.62, 36.88], [-2.75, -5.09, 35.46], [-3.39, -3.25, 34.03], [-1.48, -3.62, 31.1], [-2.78, -5.09, 29.69], [-3.42, -3.24, 28.26], [-4.03, -1.4, 48.45], [-5.3, -2.88, 47.03], [-5.94, -1.04, 45.61], [-4.03, -1.41, 42.68], [-5.3, -2.88, 41.26], [-5.94, -1.04, 39.83], [-4.03, -1.41, 36.88], [-5.3, -2.88, 35.46], [-5.94, -1.04, 34.03], [-4.04, -1.41, 31.11], [-5.34, -2.88, 29.7], [-5.97, -1.04, 28.26], [-7.22, -2.51, 48.45], [0.44, -3.99, 47.03], [-0.2, -2.14, 45.61], [-7.22, -2.51, 42.68], [0.44, -3.98, 41.26], [-0.2, -2.14, 39.83], [-7.22, -2.51, 36.88], [0.44, -3.98, 35.46], [-0.2, -2.14, 34.03], [-7.23, -2.51, 31.1], [0.43, -3.98, 29.69], [-0.22, -2.14, 28.25], [-0.84, -0.3, 48.45], [-2.11, -1.78, 47.03], [1.71, -7.66, 45.61], [-0.84, -0.3, 42.68], [-2.12, -1.77, 41.26], [1.71, -7.67, 39.83], [-0.84, -0.3, 36.88], [-2.12, -1.77, 35.46], [1.71, -7.67, 34.03], [-0.84, -0.3, 31.11], [-2.12, -1.78, 29.71], [1.71, -7.67, 28.27], [1.07, -5.82, 48.45], [-0.2, -7.3, 47.03], [-0.84, -5.45, 45.61], [1.07, -5.83, 42.68], [-0.2, -7.3, 41.26], [-0.84, -5.46, 39.83], [1.07, -5.83, 36.88], [-0.2, -7.3, 35.46], [-0.84, -5.46, 34.03], [1.07, -5.82, 31.1], [-0.21, -7.3, 29.71], [-0.85, -5.47, 28.24], [-2.12, -6.93, 48.45], [-7.85, -0.67, 47.03], [-4.03, -6.56, 45.61], [-2.12, -6.93, 42.68], [-7.86, -0.67, 41.26], [-4.03, -6.56, 39.83], [-2.12, -6.93, 36.88], [-7.86, -0.67, 35.46], [-4.03, -6.56, 34.03], [-2.12, -6.93, 31.1], [-7.88, -0.66, 29.69], [-4.05, -6.56, 28.25]], "largest_force_eV_per_A": 0.024}, "notes_on_the_results": {"warnings": ["The slab of CsH carries a field, by which its levels are put 0.21 eV higher at the interface than in its middle. The values are less sure for that.", "CsH's bare levels, and so the dipole, are those of its partly filled plane, and may be far from a real surface's. So may the line-up, where the crystals hardly bond.", "In r²SCAN's narrower gaps the two crystals' bands overlap, so charge that passes between them may make the offsets too small."]}, "run_times": ["structure search with the learned potential PET-MAD and D3 (124 atoms): 118 s on 16 vCPUs (Intel Xeon).", "r²SCAN+rVV10 potentials and edges of a bulk crystal in our DFT code, 2 runs (2 to 3 atoms): 3 to 9 s each on 16 vCPUs (AMD EPYC, Intel Xeon).", "HSE06 band edges of a bulk crystal in our DFT code, 2 runs (2 to 3 atoms): 4 to 12 s each on 16 vCPUs (AMD EPYC, Intel Xeon).", "r²SCAN+rVV10 relaxation of a slab in our DFT code, 3 runs (40 to 124 atoms): 22 to 312 s each on 16 vCPUs (Intel Xeon).", "r²SCAN+rVV10 single point of a slab in our DFT code, 3 runs (40 to 124 atoms): 29 to 233 s each on 16 vCPUs (Intel Xeon)."]}